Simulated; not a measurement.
{"material": "I-42d ZnSnSb₂(110) on F-43m TaRuSb(110)", "family": "junctions of semiconductors and insulators", "design": {"substrate": "TaRuSb", "film": "ZnSnSb2", "fit": 1}, "method": "One abrupt interface between two stoichiometric slabs in vacuum, at 0 K, with the film strained to the substrate. Indices are on the axes of each space group's standard setting. Each crystal was relaxed beforehand in r²SCAN+rVV10 in VASP. The learned potential PET-MAD ranked its faces and endings, and with D3 chose the arrangement, and but for magnetic metals and some other magnets set the film's thinning and inner displacements and each slab's far face, which DFT holds as they are. r²SCAN+rVV10 in our DFT code (PAW, 480 eV, dipole correction) relaxed up to 6 Å on each side of the interface, and the same atoms of each slab alone, for up to three pairs of endings. The values are those of the pair with the highest work of separation less the cost of its two cuts, which is the potential's less what the bare slabs gain in DFT. Band edges are those of the unstrained bulk crystals in HSE06, plus any spin–orbit shift from r²SCAN in VASP, lined up by the atoms' potentials in each slab's middle, and followed to the interface along any field there.", "check_against_measurements": {"summary": "The valence offsets were compared with published measurements on 103 pairs, whatever face was measured, and the conduction offsets on 40, many of them derived from measured gaps. They were 0.91 and 0.93 eV off (root mean square). Half of the valence offsets were within 0.38 eV, but 19 missed by over 1 eV, and the worst by 3.9 eV. Sorted afterwards, those with a face that is said to be made neutral by a partly filled plane, or with a warning of a field, did no better than predicting no change, and those with a gap of over 6 eV were about 1.2 eV off. The work and the dipole are unchecked. About a fifth of the library was added after this comparison: most of its magnets, ordered alloys and semimetals, every crystal of over 24 atoms, and those with Pr, Nd or a noble gas.", "properties": {"valence offset": {"bar": "missed, with a mean error in a change of 0.92 eV, against a bar of 0.35 and 1.76 for predicting no change", "least_change_taken_as_resolved": "0.95 eV"}, "conduction offset": {"bar": "missed, with a mean error in a change of 0.70 eV, against a bar of 0.35 and 1.42 for predicting no change", "least_change_taken_as_resolved": "0.95 eV"}}}, "known_limit": "Our DFT code often warns that a k-mesh, which is shifted off Γ, lacks the crystal's symmetry. For 107 bulk crystals with that warning, the HSE06 gaps were within 0.1 eV of VASP's. Its effect on the slabs is untested.", "warnings": ["Nothing tests how far the two crystals would react in time, or whether this interface could be grown. Other faces, endings or oxygen contents can give very different values."], "caution": "Some of these results are doubtful; see the notes after them.", "substrate": {"formula": "TaRuSb", "space_group": "F-43m", "lattice_lengths_A": [6.141, 6.141, 6.141], "face": "(110)", "cells_in_the_ending": 1, "outer_planes_before_relaxing": "TaRuSb, TaRuSb at 2.2 Å", "on_the_relaxed_bare_face": "each element's outermost atom lies at a depth of 0.0 Å for Sb, 0.4 Å for Ru and 0.4 Å for Ta", "hse06_gap_eV": 1.25, "r2scan_rvv10_gap_without_spin_orbit_coupling_eV": 0.86, "spin_orbit_coupling_included": true, "bare_ionisation_energy_eV": 4.77, "bare_electron_affinity_eV": 3.52}, "film": {"formula": "ZnSnSb2", "space_group": "I-42d", "lattice_lengths_A": [6.287, 6.287, 12.616], "face": "(110)", "cells_in_the_ending": 1, "outer_planes_before_relaxing": "ZnSnSb₂, ZnSnSb₂ at 2.3 Å", "on_the_relaxed_bare_face": "each element's outermost atom lies at a depth of 0.0 Å for Sb, 0.8 Å for Sn and 0.9 Å for Zn", "note": "The lattice lengths are the unstrained crystal's, and the bare levels the strained film's.", "hse06_gap_eV": 0.36, "r2scan_rvv10_gap_without_spin_orbit_coupling_eV": 0.23, "spin_orbit_coupling_included": true, "bare_ionisation_energy_eV": 4.55, "bare_electron_affinity_eV": 4.19}, "fit": "1 cell of ZnSnSb₂(110) on 2 of TaRuSb(110), with [1-11] along [1-1-2], in 53.3 Å² and 106 atoms; the film is strained by −2.3% and −2.6% in the plane and +1.9% along its normal", "values": {"valence_offset_eV": 0.14, "conduction_offset_eV": -0.75, "work_of_separation_J_per_m2": 2.27, "shortest_distance_across_A": 2.63, "interface_dipole_eV": -0.08, "alignment": "between types I and II, as the two valence edges are nearly level"}, "standard_errors": {}, "definitions": {"valence_offset_eV": "The film's valence edge less the substrate's.", "conduction_offset_eV": "The film's conduction edge less the substrate's.", "work_of_separation_J_per_m2": "The energy to part the interface into two relaxed slabs, with the film still strained.", "shortest_distance_across_A": "The shortest distance between an atom of the substrate and one of the film.", "interface_dipole_eV": "How far joining raises the film's levels against the substrate's, from where a common vacuum level puts them."}, "search": ["the learned potential PET-MAD, with D3's dispersion, relaxed 32 placings, and has a work of separation of 2.28 J/m² for this one", "TaRuSb ends, before relaxing and in one cell of its face, in TaRuSb, TaRuSb at 2.2 Å", "ZnSnSb₂ ends, before relaxing and in one cell of its face, in ZnSnSb₂, ZnSnSb₂ at 2.3 Å"], "other_endings": [], "bonding": "shortest distance across 2.63 Å (Sb–Ru, the film's atom first); contacts within 1.17 times their covalent radii and 0.7 Å of both atoms' shortest: Sb–Ru 3.8 per nm² at 2.63 Å, Zn–Sb 1.9 per nm² at 2.68 Å, Zn–Ta 1.9 per nm² at 2.72 Å, Sn–Sb 1.9 per nm² at 2.86 Å, Sn–Ta 1.9 per nm² at 2.89 Å, Sb–Ta 7.5 per nm² at 2.99–3.19 Å", "structure": {"cell_A": [[4.342, 6.141, 0.0], [-4.342, 6.141, 0.0], [0.0, 0.0, 60.48]], "symbols": "Ta Ru Sb Ta Ru Sb Ta Ru Sb Ta Ru Sb Ta Ru Sb Ta Ru Sb Ta Ru Sb Ta Ru Sb Ta Ru Sb Ta Ru Sb Ta Ru Sb Ta Ru Sb Ta Ru Sb Ta Ru Sb Ta Ru Sb Ta Ru Sb Ta Ru Sb Ta Ru Sb Ta Ru Sb Ta Ru Sb Ta Ru Sb Ta Ru Sb Sb Zn Sn Sb Sb Zn Sn Sb Sb Zn Sn Sb Sb Zn Sn Sb Sb Zn Sn Sb Sb Zn Sn Sb Sb Zn Sn Sb Sb Zn Sn Sb Sb Zn Sn Sb Sb Zn Sn Sb", "substrate_atoms": 66, "positions_from_the_learned_potential_A": [[-4.34, 6.14, 8.16], [2.18, 4.65, 8.16], [0.0, 2.97, 7.85], [2.17, 3.09, 10.13], [-0.0, 1.5, 10.2], [-2.17, 6.16, 10.25], [0.0, 12.27, 12.39], [2.17, 4.61, 12.37], [0.0, 3.07, 12.34], [-2.17, 9.21, 14.52], [-0.0, 1.54, 14.52], [-2.17, 6.14, 14.52], [0.0, 12.28, 16.7], [2.17, 4.61, 16.7], [0.0, 3.07, 16.7], [2.17, 3.07, 18.87], [0.0, 1.54, 18.87], [-2.17, 6.14, 18.87], [-4.34, 6.14, 21.04], [2.17, 4.61, 21.04], [0.0, 3.07, 21.04], [2.17, 3.07, 23.21], [0.0, 1.54, 23.21], [-2.17, 6.14, 23.21], [-0.0, 12.27, 25.37], [2.17, 4.6, 25.35], [0.0, 3.07, 25.39], [-2.15, 9.2, 27.54], [0.0, 1.51, 27.54], [-2.17, 6.15, 27.48], [0.01, 12.21, 29.65], [2.19, 4.64, 29.59], [0.0, 3.12, 29.66], [0.0, 6.14, 8.16], [-2.17, 4.65, 8.16], [0.0, 9.11, 7.85], [-2.17, 3.09, 10.13], [-0.0, 7.64, 10.2], [2.17, 6.16, 10.25], [0.0, 6.13, 12.39], [-2.17, 4.61, 12.37], [0.0, 9.21, 12.34], [2.17, 9.21, 14.52], [-0.0, 7.68, 14.52], [2.17, 6.14, 14.52], [0.0, 6.14, 16.7], [-2.17, 4.61, 16.7], [0.0, 9.21, 16.7], [2.17, 9.21, 18.87], [0.0, 7.68, 18.87], [2.17, 6.14, 18.87], [0.0, 6.14, 21.04], [-2.17, 4.61, 21.04], [0.0, 9.21, 21.04], [2.17, 9.21, 23.21], [0.0, 7.68, 23.21], [2.17, 6.14, 23.21], [0.0, 6.13, 25.36], [-2.17, 4.6, 25.35], [-0.0, 9.21, 25.37], [2.15, 9.2, 27.53], [-0.0, 7.66, 27.52], [2.16, 6.16, 27.49], [-0.01, 6.14, 29.68], [-2.19, 4.62, 29.58], [0.0, 9.15, 29.78], [-0.07, 2.68, 52.58], [-2.23, 3.97, 51.79], [2.25, 4.03, 51.83], [0.09, 8.75, 52.63], [-2.01, 5.97, 50.16], [0.02, 7.65, 50.23], [0.02, 1.39, 50.07], [2.03, 5.99, 49.89], [-0.09, 9.01, 47.94], [2.19, 4.45, 47.79], [-2.15, 4.46, 47.79], [0.14, 2.88, 47.67], [2.31, 5.95, 45.65], [0.02, 1.38, 45.53], [0.02, 7.53, 45.53], [-2.27, 5.95, 45.41], [-0.1, 2.88, 43.38], [-2.15, 4.45, 43.26], [2.19, 4.46, 43.26], [0.14, 9.02, 43.14], [-2.03, 5.95, 41.12], [0.02, 7.52, 40.99], [0.02, 1.39, 40.99], [2.08, 5.95, 40.87], [-0.1, 9.02, 38.85], [2.19, 4.45, 38.73], [-2.15, 4.46, 38.73], [0.14, 2.88, 38.61], [2.31, 5.95, 36.6], [0.03, 1.36, 36.51], [0.03, 7.54, 36.48], [-2.25, 5.96, 36.34], [-0.11, 2.91, 34.4], [-2.15, 4.5, 34.2], [2.18, 4.47, 34.23], [0.14, 9.05, 34.1], [-2.01, 5.77, 31.92], [-0.05, 7.6, 31.99], [0.13, 1.47, 32.04], [2.09, 5.97, 31.83]], "relaxed_positions_A": [[-4.34, 6.14, 8.16], [2.18, 4.65, 8.16], [0.0, 2.97, 7.85], [2.17, 3.09, 10.13], [-0.0, 1.5, 10.2], [-2.17, 6.16, 10.25], [0.0, 12.27, 12.39], [2.17, 4.61, 12.37], [0.0, 3.07, 12.34], [-2.17, 9.21, 14.52], [0.0, 1.54, 14.52], [-2.17, 6.14, 14.52], [0.0, 12.28, 16.7], [2.17, 4.61, 16.7], [0.0, 3.07, 16.7], [2.17, 3.07, 18.87], [0.0, 1.54, 18.87], [-2.17, 6.14, 18.87], [-4.34, 6.14, 21.04], [2.17, 4.61, 21.04], [0.0, 3.07, 21.04], [2.17, 3.07, 23.21], [0.0, 1.54, 23.21], [-2.17, 6.14, 23.21], [-0.0, 12.28, 25.37], [2.17, 4.6, 25.37], [0.0, 3.06, 25.39], [-2.16, 9.21, 27.57], [0.01, 1.51, 27.57], [-2.16, 6.15, 27.5], [0.02, 12.24, 29.71], [2.19, 4.66, 29.61], [0.0, 3.13, 29.67], [0.0, 6.14, 8.16], [-2.17, 4.65, 8.16], [0.0, 9.11, 7.85], [-2.17, 3.09, 10.13], [-0.0, 7.64, 10.2], [2.17, 6.16, 10.25], [0.0, 6.13, 12.39], [-2.17, 4.61, 12.37], [0.0, 9.21, 12.34], [2.17, 9.21, 14.52], [0.0, 7.68, 14.52], [2.17, 6.14, 14.52], [0.0, 6.14, 16.7], [-2.17, 4.61, 16.7], [0.0, 9.21, 16.7], [2.17, 9.21, 18.87], [0.0, 7.68, 18.87], [2.17, 6.14, 18.87], [0.0, 6.14, 21.04], [-2.17, 4.61, 21.04], [0.0, 9.21, 21.04], [2.17, 9.21, 23.21], [0.0, 7.68, 23.21], [2.17, 6.14, 23.21], [0.0, 6.13, 25.37], [-2.17, 4.6, 25.36], [-0.0, 9.2, 25.38], [2.15, 9.2, 27.56], [-0.0, 7.66, 27.56], [2.17, 6.15, 27.51], [-0.02, 6.17, 29.74], [-2.18, 4.64, 29.58], [0.0, 9.18, 29.78], [-0.06, 2.75, 52.6], [-2.22, 4.04, 51.81], [2.26, 4.1, 51.85], [0.1, 8.82, 52.66], [-2.0, 6.03, 50.18], [0.03, 7.71, 50.25], [0.02, 1.45, 50.09], [2.04, 6.06, 49.91], [-0.08, 9.07, 47.97], [2.2, 4.52, 47.82], [-2.14, 4.53, 47.82], [0.15, 2.94, 47.69], [2.32, 6.01, 45.67], [0.03, 1.44, 45.55], [0.03, 7.6, 45.55], [-2.26, 6.01, 45.43], [-0.09, 2.94, 43.4], [-2.14, 4.52, 43.28], [2.2, 4.53, 43.28], [0.15, 9.09, 43.16], [-2.02, 6.01, 41.14], [0.03, 7.58, 41.02], [0.03, 1.46, 41.02], [2.09, 6.01, 40.9], [-0.09, 9.08, 38.87], [2.2, 4.52, 38.75], [-2.14, 4.53, 38.75], [0.15, 2.94, 38.63], [2.31, 6.01, 36.63], [0.03, 1.42, 36.53], [0.03, 7.61, 36.48], [-2.25, 6.01, 36.37], [-0.1, 3.0, 34.45], [-2.16, 4.57, 34.19], [2.19, 4.58, 34.22], [0.13, 9.12, 34.1], [-2.05, 5.84, 31.93], [-0.09, 7.67, 32.0], [0.15, 1.59, 32.08], [2.12, 6.07, 31.83]], "largest_force_eV_per_A": 0.026}, "notes_on_the_results": {"warnings": ["Alone, the slab of TaRuSb has states deep in its gap, as a face that isn't fully reconstructed does. Its bare levels, the dipole and the work may therefore be far from a real surface's, and so may the line-up where the crystals hardly bond.", "r²SCAN all but closes ZnSnSb₂'s gap, so its edges are less sure."]}, "run_times": ["structure search with the learned potential PET-MAD and D3 (106 atoms): 149 s on 16 vCPUs (AMD EPYC).", "r²SCAN+rVV10 potentials and edges of a bulk crystal in our DFT code, 2 runs (3 to 8 atoms): 5 to 10 s each on 16 vCPUs (AMD EPYC).", "HSE06 band edges of a bulk crystal in our DFT code, 2 runs (3 to 8 atoms): 8 to 34 s each on 16 vCPUs (AMD EPYC, Intel Xeon).", "r²SCAN+rVV10 relaxation of a slab in our DFT code, 3 runs (40 to 106 atoms): 30 to 235 s each on 16 vCPUs (AMD EPYC, Intel Xeon).", "r²SCAN+rVV10 single point of a slab in our DFT code, 3 runs (40 to 106 atoms): 34 to 426 s each on 16 vCPUs (AMD EPYC, Intel Xeon)."]}